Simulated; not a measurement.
{"series": "Adsorption of the hydrides of group 15 on hydroxylated bixbyite Y₂O₃(111), with 3.1 bridging OH per nm²", "what_changes": "the element", "about": "These values are gathered from the members' own records, and the series may have further members that aren't given here. A pair of members is compared in the methods that have both. The methods disagree on it if two put it in opposite orders, each by more than any stated margin, and it's otherwise too close to tell if one is within that margin. Signs are counted likewise. A percentage is null where the mean size is within the margin. Agreement between methods doesn't show that they're right.", "quantities": [{"quantity": "adsorption energy, in eV", "methods_and_checks": ["Plane-wave PAW DFT, with one adsorbate in a periodic slab's cell. A learned potential proposed the poses, r²SCAN+rVV10 relaxed the best, and the other functionals took its lowest structure, which they relaxed again on metals and left as it was elsewhere, so another form may be lower in them. Each value is for the lowest structure found in which the adsorbate stays whole, counted from the clean slab and the free adsorbate, and is negative for binding. A member that reacted in every start, or in effect in its lowest structure, is missing. Reactions weren't searched for and no barrier was calculated, so a member with no remark on a lower product may be only metastable too. Members can also differ in their cell, as each one's coverage shows, and unlike surfaces in their slab's thickness and in how fully they're ended."], "members": [{"member": "NH3", "note": "0.5 per nm²; N bonded to the surface's Y at 2.53 Å, hydrogen-bonded, with 1 Y–O bond of the slab opened; its class is unchecked against measurements", "r²SCAN+rVV10": -0.85, "rev-vdW-DF2": -0.79, "RPBE-D3": -0.77, "HSE06-D3": -0.92, "ωB97M-V": -0.84}, {"member": "PH3", "note": "0.5 per nm²; P bonded to the surface's Y at 3.17 Å; its class is unchecked against measurements", "r²SCAN+rVV10": -0.48, "rev-vdW-DF2": -0.4, "RPBE-D3": -0.43, "HSE06-D3": -0.57, "ωB97M-V": -0.48}, {"member": "AsH3", "note": "0.5 per nm²; As bonded to the surface's Y at 3.35 Å; its class is unchecked against measurements", "r²SCAN+rVV10": -0.46, "rev-vdW-DF2": -0.37, "RPBE-D3": -0.41, "HSE06-D3": -0.58, "ωB97M-V": -0.47}], "agreement": {"margin": 0.05, "all methods": {"on_each_member's_sign": {"agree": 3, "disagree": 0}, "on_each_pair's_order": {"agree": 2, "disagree": 0, "too_close_to_tell": 1}}, "rev-vdW-DF2 against r²SCAN+rVV10": {"on_each_member's_sign": {"agree": 3, "disagree": 0}, "on_each_pair's_order": {"agree": 2, "disagree": 0, "too_close_to_tell": 1}, "mean_difference": 0.0767, "mean_absolute_difference_as_percent_of_the_mean_size": 12.8, "mean_absolute_difference_in_changes_between_members_as_percent_of_their_mean_size": 7.7}, "RPBE-D3 against r²SCAN+rVV10": {"on_each_member's_sign": {"agree": 3, "disagree": 0}, "on_each_pair's_order": {"agree": 2, "disagree": 0, "too_close_to_tell": 1}, "mean_difference": 0.06, "mean_absolute_difference_as_percent_of_the_mean_size": 10.1, "mean_absolute_difference_in_changes_between_members_as_percent_of_their_mean_size": 7.7}, "HSE06-D3 against r²SCAN+rVV10": {"on_each_member's_sign": {"agree": 3, "disagree": 0}, "on_each_pair's_order": {"agree": 2, "disagree": 0, "too_close_to_tell": 1}, "mean_difference": -0.0933, "mean_absolute_difference_as_percent_of_the_mean_size": 15.6, "mean_absolute_difference_in_changes_between_members_as_percent_of_their_mean_size": 12.8}, "ωB97M-V against r²SCAN+rVV10": {"on_each_member's_sign": {"agree": 3, "disagree": 0}, "on_each_pair's_order": {"agree": 2, "disagree": 0, "too_close_to_tell": 1}, "mean_difference": 0.0, "mean_absolute_difference_as_percent_of_the_mean_size": 1.1, "mean_absolute_difference_in_changes_between_members_as_percent_of_their_mean_size": 5.1}}}]}